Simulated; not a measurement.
{"property": "local vibrational modes of a defect", "host": "diamond", "formula": "C", "defect": "Mg on a site of C paired with an interstitial C", "symbol": "Mg_C–C_i", "charge": "-1", "space_group_of_the_host": "Fd-3m", "series": ["Local modes of an interstitial C paired with another defect, in diamond", "Local modes of Mg_C–C_i in diamond, by charge", "Local modes of Mg_C–C_i(-1) across hosts"], "method": "Every value is calculated by DFT, and not measured, in the plane-wave PAW program VASP 6.6.1, and is in the meta-GGA r²SCAN unless it's under another method's name. The cell has 96 sites, on the lattice of r²SCAN in our DFT code, with one mean-value k-point, a cutoff of 500 eV and the PAW files C_GW_new and Mg. Its charge has a uniform background, and its forces no correction for that. Each run began with a rough one in PBEsol, from neutral atoms, whose mismatch in charge can set off a BRMIX warning there. The form and spin that it starts from were the lowest at this charge in HSE06, in a search of many sites, shapes and spins in our DFT code, on an earlier build, in which this charge is stable for some Fermi levels. That leaves out states whose carrier spreads into the host's bands. Such a search misses a lower form in about 4% of cases. r²SCAN relaxed that start, and moved the light atom (C#1) by ±0.02 Å along three axes. The other force constants began as the perfect supercell's in r²SCAN, with guessed springs for new bonds. Those that a local mode needs were then calculated, by further moves along it, until at least 95% of it lay along calculated moves. That analysis is by our own code. To compare methods, the screened hybrid HSE06 and the GGAs PBEsol and RPBE were each set to relax the defect in that cell, and to move it there along the highest of those modes, up to three (only the highest of a degenerate set), allowing for a small change in their shape. All keep that one lattice. Each method's own would change its values. There is no dispersion term, spin–orbit coupling, temperature or zero-point expansion of the lattice.", "lab_check": "For modes of heavier atoms, r²SCAN passed a check against 45 measured lines in semiconductors, with none in an oxide. It found no mode for one. Its harmonic values of the rest were 2.0% off on average and 9% at worst, and its changes between defects in one host were 8% off, with the right sign in 269 of the 270 that were over 3%. HSE06 was about 2% off, and PBEsol and RPBE 3 to 4% too low. Over both H and heavier atoms, 45 isotope shifts were 4.6% off. Most of the measured lines were read in abstracts, reviews and tables, and no mode in a gap of the host's bands was among them.", "known_error": "In 95 defects in oxides, nitrides and other crystals with wide gaps, a cell of about twice this size changed local modes by 0.5% on average and 2.6% at most, but for one that relaxed otherwise. A 2×2×2 k-mesh changed those of about 120 defects by 0.2% on average and 3% at most. Harder PAW files at 950 eV changed 115 defects' modes by 0.5% on average and 7% at most. Moving every atom changed three defects' by at most 0.2%. A mode near a band's edge can count as local in one cell and not in another, and one can be missed if it's weakly localised, above all in a gap, or if it lies mostly on a displaced neighbour. Under 1,000 cm⁻¹ HSE06's values, which come from its forces, are now and then rough. ", "definitions": "A local mode here lies outside the perfect crystal's phonon bands (over 1% above their top, or in a gap and 2.5% clear of them), and has at least 30% of its kinetic energy on the light atoms and their neighbours. The defect's other atoms may have modes of their own, which are given apart, and only where they were calculated and lie over 2% above the bands. The point group is that of the atoms within about 3 Å of the defect, to 0.05 Å. Modes that it makes degenerate are given as one, at their mean, since the cell's shape and its k-points can split them, and can lower the point group too. Wavenumbers are harmonic unless they're called anharmonic, and are for each element's commonest isotope. Whether a mode shows in infrared absorption or Raman scattering isn't calculated. A light atom's force constants and own wavenumbers are with every other atom held, along its three principal axes, and aren't lines of a spectrum. Its quartiles are those of the wavenumbers among which its kinetic energy along that axis is shared once all atoms move. Inside the host's bands these are rough, since they rest mostly on the perfect crystal's force constants, and are no sharp lines. A small v is a vacancy.", "structure_in_r²SCAN": {"shape": "One Mg lies 0.36 Å from a 4-fold site of C, with 11 C at 1.87 to 2.59 Å. One C lies 0.71 Å from a 4-fold site of C, with 4 C at 1.33 to 1.50 Å. Those two atoms are 3.37 Å apart. Of the host's other atoms, these have drawn apart: C–C from 1.54 to 2.22 Å and C–C from 1.54 to 2.20 Å.", "point_group": "C1, but within 0.15 Å of Cs", "atoms_Å": {"C#1": "0.000 0.000 0.000", "C#2": "-1.045 1.040 -0.301", "C#3": "1.335 0.495 -0.642", "C#4": "-0.493 -1.342 -0.650", "C#5": "-0.409 0.422 1.494", "Mg#6": "1.150 -1.168 0.980", "C#7": "-1.326 1.352 0.961", "C#8": "-2.247 2.275 1.375"}, "largest_force_left_eV/Å": 0.002}, "electrons_in_r²SCAN": {"net_spin_μB": 1, "moments_in_the_atoms'_spheres_μB": {"C#7": 0.49}, "least_gap_within_one_spin_at_the_k_point_eV": 1.8, "energies_of_other_net_spins_above_it_unrelaxed_eV": {"3 μB": 3.36}}, "top_of_the_host's_phonon_bands_in_r²SCAN": "1349 cm⁻¹, from the force constants of a perfect cell of 216 sites.", "local_modes": [{"r²SCAN_wavenumber_cm⁻¹": 1888, "degeneracy": 1, "lies": "40% above the host's phonon bands", "motion": "It's mostly a motion of other atoms, with under a tenth of its kinetic energy on C#1.", "shares_of_its_kinetic_energy": {"C#7": 0.58, "C#2": 0.29, "C#8": 0.1}, "moves_for_a_longest_of_1": {"C#2": "0.13 -0.16 -0.68", "C#5": "0.08 -0.08 0.07", "C#7": "-0.46 0.47 0.75", "C#8": "0.28 -0.29 -0.14"}, "by_method_cm⁻¹": {"r²SCAN": 1888, "HSE06": 1896, "PBEsol": 1853, "RPBE": 1860}, "methods'_range_as_%_of_their_mean": 2.3}, {"r²SCAN_wavenumber_cm⁻¹": 1615, "degeneracy": 1, "lies": "20% above the host's phonon bands", "motion": "It's mostly a motion of other atoms, with under a tenth of its kinetic energy on C#1.", "shares_of_its_kinetic_energy": {"C#7": 0.49, "C#8": 0.18, "C#2": 0.17, "C#5": 0.13}, "moves_for_a_longest_of_1": {"C#1": "0.02 -0.03 -0.05", "C#2": "-0.09 0.13 0.58", "C#5": "0.33 -0.33 0.22", "C#7": "-0.58 0.58 -0.58", "C#8": "0.42 -0.43 -0.10"}, "isotopes_in_r²SCAN": [{"change": "¹³C in place of ¹²C at C#7", "wavenumber_cm⁻¹": 1585, "shift_cm⁻¹": -30.2}], "by_method_cm⁻¹": {"r²SCAN": 1615, "HSE06": 1628, "PBEsol": 1586, "RPBE": 1592}, "methods'_range_as_%_of_their_mean": 2.6}], "modes_above_the_bands_on_the_defect's_other_atoms": [{"r²SCAN_wavenumber_cm⁻¹": 1453, "atom_with_the_largest_share": "C (24%), 2.2 Å from the nearest light atom, with C at 1.46 Å, C at 1.49 Å, C at 1.53 Å and C at 1.59 Å"}, {"r²SCAN_wavenumber_cm⁻¹": 1444, "atom_with_the_largest_share": "C (25%), 1.5 Å from the nearest light atom, with C at 1.33 Å, C at 1.45 Å, C at 1.46 Å and C at 1.50 Å"}, {"r²SCAN_wavenumber_cm⁻¹": 1421, "atom_with_the_largest_share": "C (19%), 2.2 Å from the nearest light atom, with C at 1.46 Å, C at 1.49 Å, C at 1.53 Å and C at 1.59 Å"}], "light_atoms_in_r²SCAN": [{"atom": "C#1", "neighbours_Å": {"C#2": 1.504, "C#3": 1.561, "C#4": 1.57, "C#5": 1.606, "Mg#6": 1.91}, "principal_axes": [{"axis": "-0.63 0.62 -0.47", "force_constant_eV/Å²": 56.2, "own_wavenumber_cm⁻¹": 1129, "quartiles_cm⁻¹": [1120, 1230, 1260]}, {"axis": "0.75 0.65 -0.13", "force_constant_eV/Å²": 40.8, "own_wavenumber_cm⁻¹": 962, "quartiles_cm⁻¹": [740, 1010, 1110]}, {"axis": "-0.22 0.43 0.87", "force_constant_eV/Å²": 37.2, "own_wavenumber_cm⁻¹": 918, "quartiles_cm⁻¹": [780, 960, 1010]}]}], "bonds_by_method_Å": {"mean from C#1 to C#2 and C#3": {"r²SCAN": 1.533, "HSE06": 1.532, "PBEsol": 1.533, "RPBE": 1.533}}, "host_crystal": {"primitive_cell_Å": ["0.0000 1.7799 -1.7799", "-1.7799 -1.7799 0.0000", "0.0000 1.7799 1.7799"], "supercell_matrices": {"96 sites": [[2, 4, 4], [0, 4, 1], [-2, 0, 3]]}}, "run_times": ["r²SCAN relaxation, force constants and local modes, in VASP, in the small cell (97 atoms): 2,678 s on 16 vCPUs (AMD EPYC).", "HSE06 relaxation and displacements, in VASP, in the small cell (97 atoms): 1,546 s on 32 vCPUs (AMD EPYC).", "PBEsol relaxation and displacements, in VASP, in the small cell (97 atoms): 838 s on 16 vCPUs (AMD EPYC).", "RPBE relaxation and displacements, in VASP, in the small cell (97 atoms): 358 s on 16 vCPUs (Intel Xeon).", "r²SCAN single point at another spin, in VASP, in the small cell (97 atoms): 281 s on 16 vCPUs (AMD EPYC)."]}